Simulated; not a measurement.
{"series": "Adsorption of F on bare Al₂O₃", "what_changes": "its form and face", "about": "These values are gathered from the members' own records, and the series may have further members that aren't given here. A pair of members is compared in the methods that have both. The methods disagree on it if two put it in opposite orders, each by more than any stated margin, and it's otherwise too close to tell if one is within that margin. Signs are counted likewise. A percentage is null where the mean size is within the margin. Agreement between methods doesn't show that they're right.", "quantities": [{"quantity": "adsorption energy, in eV", "methods_and_checks": ["Plane-wave PAW DFT, with one adsorbate in a periodic slab's cell. A learned potential proposed the poses, r²SCAN+rVV10 relaxed the best, and the other functionals took its lowest structure, which they relaxed again on metals and left as it was elsewhere, so another form may be lower in them. Each value is for the lowest structure found in which the adsorbate stays whole, counted from the clean slab and the free adsorbate, and is negative for binding. A member that reacted in every start, or in effect in its lowest structure, is missing. Reactions weren't searched for and no barrier was calculated, so a member with no remark on a lower product may be only metastable too. Members can also differ in their cell, as each one's coverage shows, and unlike surfaces in their slab's thickness and in how fully they're ended."], "members": [{"member": "bare α-Al₂O₃(0001)", "note": "0.7 per nm²; F bonded to the surface's Al at 1.66 Å; its class is unchecked against measurements; its own record has a doubt", "r²SCAN+rVV10": -3.41, "rev-vdW-DF2": -3.84, "RPBE-D3": -3.61, "HSE06-D3": -2.61}, {"member": "bare α-Al₂O₃(1-102)", "note": "0.8 per nm²; F bonded to the surface's Al at 1.67 Å; its class is unchecked against measurements; its own record has a doubt", "r²SCAN+rVV10": -2.92, "rev-vdW-DF2": -3.24, "RPBE-D3": -2.99, "HSE06-D3": -2.33}, {"member": "bare amorphous Al₂O₃", "note": "0.9 per nm²; F bonded to the surface's Al at 1.81 Å, with 1 Al–O bond of the slab opened; its class is unchecked against measurements", "r²SCAN+rVV10": -3.33, "rev-vdW-DF2": -3.42, "RPBE-D3": -3.03, "HSE06-D3": -2.9, "ωB97M-V": -2.87}], "agreement": {"margin": 0.05, "all methods": {"on_each_member's_sign": {"agree": 3, "disagree": 0}, "on_each_pair's_order": {"agree": 1, "disagree": 1, "too_close_to_tell": 1}}, "rev-vdW-DF2 against r²SCAN+rVV10": {"on_each_member's_sign": {"agree": 3, "disagree": 0}, "on_each_pair's_order": {"agree": 3, "disagree": 0}, "mean_difference": -0.28, "mean_absolute_difference_as_percent_of_the_mean_size": 8.7, "mean_absolute_difference_in_changes_between_members_as_percent_of_their_mean_size": 69.4}, "RPBE-D3 against r²SCAN+rVV10": {"on_each_member's_sign": {"agree": 3, "disagree": 0}, "on_each_pair's_order": {"agree": 2, "disagree": 0, "too_close_to_tell": 1}, "mean_difference": 0.01, "mean_absolute_difference_as_percent_of_the_mean_size": 5.9, "mean_absolute_difference_in_changes_between_members_as_percent_of_their_mean_size": 102.0}, "HSE06-D3 against r²SCAN+rVV10": {"on_each_member's_sign": {"agree": 3, "disagree": 0}, "on_each_pair's_order": {"agree": 2, "disagree": 1}, "mean_difference": 0.607, "mean_absolute_difference_as_percent_of_the_mean_size": 18.8, "mean_absolute_difference_in_changes_between_members_as_percent_of_their_mean_size": 75.5}}}]}